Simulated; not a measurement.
{"series": "Zn clusters on monolayer 1T-PtSe₂", "what_changes": "the number of atoms", "about": "These values are gathered from the members' own records, and the series may have further members that aren't given here. A pair of members is compared in the methods that have both. The methods disagree on it if two put it in opposite orders, each by more than any stated margin, and it's otherwise too close to tell if one is within that margin. Signs are counted likewise. A percentage is null where the mean size is within the margin. Agreement between methods doesn't show that they're right.", "quantities": [{"quantity": "heaped less flat, for the whole cluster (positive if flat is lower), in eV", "methods_and_checks": ["Slab DFT in our DFT code, on the lowest flat and heaped clusters that a search with learned potentials and DFT found. Each semilocal method relaxed those, and any hybrid's or VASP's values are single points. A positive binding is a gain. One that breaks or much stretches a bond of the slab counts as reacted, and is used only where no other was found, or where most clusters react. A cluster is heaped if an atom sits on top of others, or stands over 1.2 Å above one and clearly further from the slab, so an upright one counts. Any other is called flat, and can be tilted, puckered or even three-dimensional. Either may be a saddle. This method missed our own marks against measurements. In r²SCAN+rVV10, dimers' binding on metals had a median error of 47% (0.09 eV; always guessing the measured median gives 34%), too strong in 6 of 14, with the right sign in 10 of 11 changes over 0.1 eV. Lone atoms' binding, nearly all on metals, had a median error of 26% (0.53 eV; always guessing the measured median gives 15%), too strong in 21 of 26, with the right sign in 48 of 62 changes over 0.1 eV. Whether the flat cluster of six is the lower gave the observed wetting in 50 of 59 pairs, and wrongly said 'wets' in 9 and 'does not wet' in 0, while guessing that metals alone are wetted gets 50. No nitride, silica or passivated face was among these. The search can miss a form's lowest cluster, and the slab, its mesh or a sheet's cell can be too small. A search of twice the effort from another seed, on 25 random pairs whose surface mostly stays intact, ended over 0.1 eV lower for 8 of 129 structures and as much higher for 1 (by at most 1.2 eV, or 11% of that one's binding against free atoms). It found 6 forms that the first hadn't, and missed 3. With a denser mesh (and a metal one layer thicker) or a wider sheet, the binding per atom of 12 clusters of four against free atoms moved by at most 0.09 eV (2%). Heaped less flat moved by at most 0.11 eV (10% of its mean size), but for one case whose new search missed the lowest heap, by 2.0 eV."], "members": [{"member": "2 atoms", "r²SCAN+rVV10": 0.32, "PBEsol": 0.31, "rev-vdW-DF2": 0.21, "HSE06+D3(BJ)": 0.32}, {"member": "3 atoms", "r²SCAN+rVV10": 0.0, "PBEsol": -0.02, "rev-vdW-DF2": 0.06}, {"member": "4 atoms", "note": "Its flat form's atoms differ in height by 1.2 Å, so that form isn't a level layer. Its own record lists doubts.", "r²SCAN+rVV10": 0.08, "PBEsol": 0.2, "rev-vdW-DF2": 0.15, "HSE06+D3(BJ)": 0.13}, {"member": "5 atoms", "note": "Its flat form's atoms differ in height by 1.1 Å, so that form isn't a level layer. Its own record lists doubts.", "r²SCAN+rVV10": 0.17, "PBEsol": 0.17, "rev-vdW-DF2": 0.27}, {"member": "6 atoms", "note": "Its flat form's atoms differ in height by 0.9 Å, so that form isn't a level layer. Its own record lists doubts.", "r²SCAN+rVV10": 0.33, "PBEsol": 0.29, "rev-vdW-DF2": -0.01, "HSE06+D3(BJ)": 0.3}], "agreement": {"margin": 0.05, "all methods": {"on_each_member's_sign": {"agree": 3, "disagree": 0, "too_close_to_tell": 2}, "on_each_pair's_order": {"agree": 4, "disagree": 4, "too_close_to_tell": 2}}, "PBEsol against r²SCAN+rVV10": {"on_each_member's_sign": {"agree": 4, "disagree": 0, "too_close_to_tell": 1}, "on_each_pair's_order": {"agree": 8, "disagree": 0, "too_close_to_tell": 2}, "mean_difference": 0.01, "mean_absolute_difference_as_percent_of_the_mean_size": 21.1, "mean_absolute_difference_in_changes_between_members_as_percent_of_their_mean_size": 37.8}, "rev-vdW-DF2 against r²SCAN+rVV10": {"on_each_member's_sign": {"agree": 3, "disagree": 0, "too_close_to_tell": 2}, "on_each_pair's_order": {"agree": 5, "disagree": 4, "too_close_to_tell": 1}, "mean_difference": -0.044, "mean_absolute_difference_as_percent_of_the_mean_size": 75.6, "mean_absolute_difference_in_changes_between_members_as_percent_of_their_mean_size": 117.8}, "HSE06+D3(BJ) against r²SCAN+rVV10": {"on_each_member's_sign": {"agree": 3, "disagree": 0}, "on_each_pair's_order": {"agree": 2, "disagree": 0, "too_close_to_tell": 1}, "mean_difference": 0.00667, "mean_absolute_difference_as_percent_of_the_mean_size": 11.0, "mean_absolute_difference_in_changes_between_members_as_percent_of_their_mean_size": 32.0}}}, {"quantity": "binding of the last atom, against a lone adatom, in eV", "methods_and_checks": ["Slab DFT in our DFT code, on the lowest flat and heaped clusters that a search with learned potentials and DFT found. Each semilocal method relaxed those, and any hybrid's or VASP's values are single points. A positive binding is a gain. One that breaks or much stretches a bond of the slab counts as reacted, and is used only where no other was found, or where most clusters react. A cluster is heaped if an atom sits on top of others, or stands over 1.2 Å above one and clearly further from the slab, so an upright one counts. Any other is called flat, and can be tilted, puckered or even three-dimensional. Either may be a saddle. This method missed our own marks against measurements. In r²SCAN+rVV10, dimers' binding on metals had a median error of 47% (0.09 eV; always guessing the measured median gives 34%), too strong in 6 of 14, with the right sign in 10 of 11 changes over 0.1 eV. Lone atoms' binding, nearly all on metals, had a median error of 26% (0.53 eV; always guessing the measured median gives 15%), too strong in 21 of 26, with the right sign in 48 of 62 changes over 0.1 eV. Whether the flat cluster of six is the lower gave the observed wetting in 50 of 59 pairs, and wrongly said 'wets' in 9 and 'does not wet' in 0, while guessing that metals alone are wetted gets 50. No nitride, silica or passivated face was among these. The search can miss a form's lowest cluster, and the slab, its mesh or a sheet's cell can be too small. A search of twice the effort from another seed, on 25 random pairs whose surface mostly stays intact, ended over 0.1 eV lower for 8 of 129 structures and as much higher for 1 (by at most 1.2 eV, or 11% of that one's binding against free atoms). It found 6 forms that the first hadn't, and missed 3. With a denser mesh (and a metal one layer thicker) or a wider sheet, the binding per atom of 12 clusters of four against free atoms moved by at most 0.09 eV (2%). Heaped less flat moved by at most 0.11 eV (10% of its mean size), but for one case whose new search missed the lowest heap, by 2.0 eV."], "members": [{"member": "2 atoms", "r²SCAN+rVV10": 0.27, "PBEsol": 0.22, "rev-vdW-DF2": 0.16}, {"member": "3 atoms", "r²SCAN+rVV10": 0.43, "PBEsol": 0.31, "rev-vdW-DF2": 0.21}, {"member": "4 atoms", "note": "Its flat form's atoms differ in height by 1.2 Å, so that form isn't a level layer. Its own record lists doubts.", "r²SCAN+rVV10": 0.51, "PBEsol": 0.5, "rev-vdW-DF2": 0.33}, {"member": "5 atoms", "note": "Its flat form's atoms differ in height by 1.1 Å, so that form isn't a level layer. Its own record lists doubts.", "r²SCAN+rVV10": 0.61, "PBEsol": 0.59, "rev-vdW-DF2": 0.44}, {"member": "6 atoms", "note": "Its flat form's atoms differ in height by 0.9 Å, so that form isn't a level layer. Its own record lists doubts.", "r²SCAN+rVV10": 0.63, "PBEsol": 0.45, "rev-vdW-DF2": -0.05}]}, {"quantity": "energy per atom over the bulk metal, in eV", "methods_and_checks": ["Slab DFT in our DFT code, on the lowest flat and heaped clusters that a search with learned potentials and DFT found. Each semilocal method relaxed those, and any hybrid's or VASP's values are single points. A positive binding is a gain. One that breaks or much stretches a bond of the slab counts as reacted, and is used only where no other was found, or where most clusters react. A cluster is heaped if an atom sits on top of others, or stands over 1.2 Å above one and clearly further from the slab, so an upright one counts. Any other is called flat, and can be tilted, puckered or even three-dimensional. Either may be a saddle. This method missed our own marks against measurements. In r²SCAN+rVV10, dimers' binding on metals had a median error of 47% (0.09 eV; always guessing the measured median gives 34%), too strong in 6 of 14, with the right sign in 10 of 11 changes over 0.1 eV. Lone atoms' binding, nearly all on metals, had a median error of 26% (0.53 eV; always guessing the measured median gives 15%), too strong in 21 of 26, with the right sign in 48 of 62 changes over 0.1 eV. Whether the flat cluster of six is the lower gave the observed wetting in 50 of 59 pairs, and wrongly said 'wets' in 9 and 'does not wet' in 0, while guessing that metals alone are wetted gets 50. No nitride, silica or passivated face was among these. The search can miss a form's lowest cluster, and the slab, its mesh or a sheet's cell can be too small. A search of twice the effort from another seed, on 25 random pairs whose surface mostly stays intact, ended over 0.1 eV lower for 8 of 129 structures and as much higher for 1 (by at most 1.2 eV, or 11% of that one's binding against free atoms). It found 6 forms that the first hadn't, and missed 3. With a denser mesh (and a metal one layer thicker) or a wider sheet, the binding per atom of 12 clusters of four against free atoms moved by at most 0.09 eV (2%). Heaped less flat moved by at most 0.11 eV (10% of its mean size), but for one case whose new search missed the lowest heap, by 2.0 eV."], "members": [{"member": "2 atoms", "r²SCAN+rVV10": 1.21, "PBEsol": 1.11, "rev-vdW-DF2": 0.84}, {"member": "3 atoms", "r²SCAN+rVV10": 1.12, "PBEsol": 1.04, "rev-vdW-DF2": 0.79}, {"member": "4 atoms", "note": "Its flat form's atoms differ in height by 1.2 Å, so that form isn't a level layer. Its own record lists doubts.", "r²SCAN+rVV10": 1.05, "PBEsol": 0.96, "rev-vdW-DF2": 0.74}, {"member": "5 atoms", "note": "Its flat form's atoms differ in height by 1.1 Å, so that form isn't a level layer. Its own record lists doubts.", "r²SCAN+rVV10": 0.99, "PBEsol": 0.89, "rev-vdW-DF2": 0.69}, {"member": "6 atoms", "note": "Its flat form's atoms differ in height by 0.9 Å, so that form isn't a level layer. Its own record lists doubts.", "r²SCAN+rVV10": 0.94, "PBEsol": 0.87, "rev-vdW-DF2": 0.73}], "agreement": {"margin": 0.04, "all methods": {"on_each_member's_sign": {"agree": 5, "disagree": 0}, "on_each_pair's_order": {"agree": 8, "disagree": 0, "too_close_to_tell": 2}}, "PBEsol against r²SCAN+rVV10": {"on_each_member's_sign": {"agree": 5, "disagree": 0}, "on_each_pair's_order": {"agree": 9, "disagree": 0, "too_close_to_tell": 1}, "mean_difference": -0.088, "mean_absolute_difference_as_percent_of_the_mean_size": 8.3, "mean_absolute_difference_in_changes_between_members_as_percent_of_their_mean_size": 11.9}, "rev-vdW-DF2 against r²SCAN+rVV10": {"on_each_member's_sign": {"agree": 5, "disagree": 0}, "on_each_pair's_order": {"agree": 8, "disagree": 0, "too_close_to_tell": 2}, "mean_difference": -0.304, "mean_absolute_difference_as_percent_of_the_mean_size": 28.6, "mean_absolute_difference_in_changes_between_members_as_percent_of_their_mean_size": 52.2}}}]}